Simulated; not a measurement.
{"material": "Im-3m Ta(100) on I4/mmm Ba₂HfS₄(001)", "family": "metals on semiconductors and insulators", "design": {"substrate": "Ba2HfS4", "film": "Ta", "fit": 1}, "method": "One abrupt interface between two stoichiometric slabs in vacuum, at 0 K, with the film strained to the substrate. Indices are on the axes of each space group's standard setting. Each crystal was relaxed beforehand in r²SCAN+rVV10 in VASP. The learned potential PET-MAD ranked its faces and endings, and with D3 chose the arrangement, and but for magnetic metals and some other magnets set the film's thinning and inner displacements and each slab's far face, which DFT holds as they are. r²SCAN+rVV10 in our DFT code (PAW, 480 eV, dipole correction) relaxed up to 6 Å on each side of the interface, and the same atoms of each slab alone, for up to three pairs of endings. The values are those of the pair with the highest work of separation less the cost of its two cuts, which is the potential's less what the bare slabs gain in DFT. Band edges are those of the unstrained bulk crystals in HSE06, plus any spin–orbit shift from r²SCAN in VASP, lined up by the atoms' potentials in each slab's middle, and followed to the interface along any field there.", "check_against_measurements": {"summary": "The barriers were compared with published measurements on 249 pairs, whatever face was measured and with a pair's two barriers related by its measured gap, and were 0.45 eV off for electrons and 0.53 for holes (root mean square), with the largest misses on wide gaps. Their differences between two substrates under one metal beat predicting none, though for electrons only narrowly without the gaps of over 5 eV, but those between two metals on one substrate didn't: they were 0.44 eV off against 0.38, though 70% of those measured at 0.2 eV or more had the right sign. The works were compared with those of 62 pairs, mostly from liquid drops on ceramics or glass and then raised by 28% (the median by which the solid metals' calculated surface energies exceed their liquids' measured surface tensions), and were 0.76 J/m² too high on average, most of all on nitrides, SiC and diamond, and their differences were worse than predicting none (1.04 against 0.54 J/m²). The dipole is unchecked. Where two metals' barriers were calculated to differ by 0.65 eV or more, the measured difference was typically a third of that, so a ranking of metals is the calculation's, and may not hold in real contacts. The 25 electron barriers that were calculated at 0.6 eV or less, with 1.5 eV or more for holes, were 0.5 eV too low on average. About a fifth of the library was added after this comparison: most of its magnets, ordered alloys and semimetals, every crystal of over 24 atoms, and those with Pr, Nd or a noble gas. Eleven electron barriers with those metals, seven of them Cr's, were then 0.77 eV off, or 0.43 without Cr on BN, which was 2.2 eV too low. Three more were stopped unfinished.", "properties": {"electron barrier": {"bar": "missed, with an error in a change of substrate of 0.63 eV, against a bar of 0.40 and 1.31 for predicting no change", "least_change_taken_as_resolved": "0.65 eV"}, "hole barrier": {"bar": "missed, with an error in a change of substrate of 0.80 eV, against a bar of 0.40 and 1.71 for predicting no change", "least_change_taken_as_resolved": "0.8 eV"}}, "failed": {"a barrier's change between two metals on one substrate": "an error of 0.44 eV, against a bar of 0.40 and 0.38 for predicting no change", "work of separation": "an error in a change of 1.04 J/m², against a bar of 0.45 and 0.54 for predicting no change"}}, "known_limit": "Against measurements of liquid metals on crystals with a gap, this method's works of separation did worse than predicting no change. They are those of ideal, clean faces, and can be many times the measured ones, above all on diamond, SiC and nitrides. Our DFT code often warns that a k-mesh, which is shifted off Γ, lacks the crystal's symmetry. For 107 bulk crystals with that warning, the HSE06 gaps were within 0.1 eV of VASP's. Its effect on the slabs is untested.", "warnings": ["Nothing tests how far the two crystals would react in time, or whether this interface could be grown. Other faces, endings or oxygen contents can give very different values."], "caution": "Some of these results are doubtful; see the notes after them.", "substrate": {"formula": "Ba2HfS4", "space_group": "I4/mmm", "lattice_lengths_A": [4.922, 4.922, 15.737], "face": "(001)", "cells_in_the_ending": 1, "outer_planes_before_relaxing": "S, Ba at 0.3 Å, HfS₂ at 2.6 Å", "on_the_relaxed_bare_face": "each element's outermost atom lies at a depth of 0.0 Å for S, 0.4 Å for Ba and 2.5 Å for Hf", "hse06_gap_eV": 1.62, "r2scan_rvv10_gap_without_spin_orbit_coupling_eV": 1.15, "spin_orbit_coupling_included": true, "bare_ionisation_energy_eV": 4.9, "bare_electron_affinity_eV": 3.28}, "film": {"formula": "Ta", "space_group": "Im-3m", "lattice_lengths_A": [3.294, 3.294, 3.294], "face": "(100)", "cells_in_the_ending": 1, "outer_planes_before_relaxing": "Ta, Ta at 1.6 Å", "note": "The lattice lengths are the unstrained crystal's, and the bare levels the strained film's.", "bare_work_function_eV": 3.99}, "fit": "9 cells of Ta(100) on 4 of Ba₂HfS₄(001), with [010] along [010], in 96.9 Å² and 147 atoms; the film is strained by −0.4% and −0.4% in the plane and +0.7% along its normal", "values": {"electron_barrier_eV": -1.0, "hole_barrier_eV": 2.62, "work_of_separation_J_per_m2": 1.34, "shortest_distance_across_A": 2.45, "interface_dipole_eV": 1.71}, "standard_errors": {"electron_barrier_eV": 1.0, "hole_barrier_eV": 1.0, "interface_dipole_eV": 1.0}, "definitions": {"electron_barrier_eV": "The substrate's conduction edge less the Fermi level.", "hole_barrier_eV": "The Fermi level less the substrate's valence edge.", "work_of_separation_J_per_m2": "The energy to part the interface into two relaxed slabs, with the film still strained.", "shortest_distance_across_A": "The shortest distance between an atom of the substrate and one of the film.", "interface_dipole_eV": "How far joining raises the film's levels against the substrate's, from where a common vacuum level puts them.", "standard_errors": "Rough allowances for tied endings, a field in a slab, charge in r²SCAN's bands or a semimetal's gap on the k-mesh. They aren't statistical, and leave out the method's own error."}, "search": ["the learned potential PET-MAD, with D3's dispersion, relaxed 32 placings, and has a work of separation of 1.53 J/m² for this one", "Ba₂HfS₄ ends, before relaxing and in one cell of its face, in S, Ba at 0.3 Å, HfS₂ at 2.6 Å"], "other_endings": [], "bonding": "shortest distance across 2.45 Å (Ta–S, the film's atom first); contacts within 1.17 times their covalent radii and 0.7 Å of both atoms' shortest: Ta–S 10.3 per nm² at 2.45–2.68 Å", "structure": {"cell_A": [[9.844, 0.0, 0.0], [0.0, 9.844, 0.0], [0.0, 0.0, 46.08]], "symbols": "S Ba Hf S S Ba S S Ba Hf S S Ba S S Ba Hf S S Ba S S Ba Hf S S Ba S S Ba Hf S S Ba S S Ba Hf S S Ba S S Ba Hf S S Ba S S Ba Hf S S Ba S S Ba Hf S S Ba S S Ba Hf S S Ba S S Ba Hf S S Ba S S Ba Hf S S Ba S Ta Ta Ta Ta Ta Ta Ta Ta Ta Ta Ta Ta Ta Ta Ta Ta Ta Ta Ta Ta Ta Ta Ta Ta Ta Ta Ta Ta Ta Ta Ta Ta Ta Ta Ta Ta Ta Ta Ta Ta Ta Ta Ta Ta Ta Ta Ta Ta Ta Ta Ta Ta Ta Ta Ta Ta Ta Ta Ta Ta Ta Ta Ta", "substrate_atoms": 84, "positions_from_the_learned_potential_A": [[4.92, 4.92, 6.58], [2.46, 2.46, 7.0], [4.92, 4.92, 9.1], [2.46, 4.92, 9.14], [4.93, 2.46, 9.14], [2.46, 2.46, 11.37], [4.92, 4.92, 11.69], [2.46, 2.46, 14.44], [4.92, 4.92, 14.76], [2.46, 2.46, 17.0], [4.92, 2.46, 17.0], [2.46, 4.92, 17.0], [0.0, 0.0, 19.24], [2.46, 2.46, 19.56], [4.92, 4.92, 22.31], [2.46, 2.46, 22.63], [9.84, 9.84, 24.79], [2.45, 9.84, 24.85], [0.0, 2.48, 25.03], [2.59, 2.32, 26.95], [0.01, 0.0, 27.64], [4.92, 9.84, 6.58], [2.46, 7.38, 7.0], [4.92, 9.84, 9.1], [2.46, 9.84, 9.14], [4.93, 7.38, 9.14], [2.46, 7.38, 11.37], [4.92, 9.84, 11.69], [2.46, 7.38, 14.44], [4.92, 9.84, 14.76], [2.46, 7.38, 17.0], [4.92, 7.38, 17.0], [2.46, 9.84, 17.0], [0.0, 4.92, 19.24], [2.46, 7.38, 19.56], [4.92, 9.84, 22.31], [2.46, 7.38, 22.63], [9.84, 4.92, 24.73], [2.44, 4.92, 25.05], [0.0, 7.36, 25.04], [2.6, 7.52, 26.95], [9.84, 4.91, 28.21], [9.84, 4.92, 6.58], [7.39, 2.46, 7.0], [0.0, 4.92, 9.1], [7.38, 4.92, 9.14], [0.0, 2.46, 9.14], [7.38, 2.46, 11.37], [9.84, 4.92, 11.69], [7.38, 2.46, 14.44], [9.84, 4.92, 14.76], [7.38, 2.46, 17.0], [9.84, 2.46, 17.0], [7.38, 4.92, 17.0], [4.92, 0.0, 19.24], [7.38, 2.46, 19.56], [9.84, 4.92, 22.31], [7.38, 2.46, 22.63], [4.92, 9.84, 24.75], [7.4, 0.0, 24.86], [4.92, 2.47, 24.85], [7.25, 2.33, 26.95], [4.92, 0.0, 27.31], [9.84, 9.84, 6.58], [7.39, 7.38, 7.0], [0.0, 9.84, 9.1], [7.38, 9.84, 9.14], [0.0, 7.38, 9.14], [7.38, 7.38, 11.37], [9.84, 9.84, 11.69], [7.38, 7.38, 14.44], [9.84, 9.84, 14.76], [7.38, 7.38, 17.0], [9.84, 7.38, 17.0], [7.38, 9.84, 17.0], [4.92, 4.92, 19.24], [7.38, 7.38, 19.56], [9.84, 9.84, 22.31], [7.38, 7.38, 22.63], [4.92, 4.92, 24.79], [7.4, 4.92, 25.04], [4.92, 7.37, 24.85], [7.25, 7.52, 26.95], [4.93, 4.92, 27.64], [4.93, 0.0, 39.5], [6.57, 8.2, 38.05], [4.93, 0.0, 36.38], [6.57, 8.21, 34.69], [4.93, 9.84, 32.92], [6.59, 8.19, 31.18], [4.93, 9.84, 29.73], [8.21, 0.0, 39.5], [0.01, 8.2, 38.05], [8.21, 0.0, 36.38], [0.01, 8.21, 34.69], [8.17, 9.84, 33.0], [0.01, 8.2, 31.4], [8.37, 0.01, 29.79], [1.64, 0.0, 39.5], [3.29, 8.2, 38.05], [1.65, 0.0, 36.38], [3.29, 8.21, 34.69], [1.69, 9.84, 33.0], [3.27, 8.18, 31.17], [1.48, 0.01, 29.79], [4.93, 6.57, 39.5], [6.57, 4.92, 38.05], [4.93, 6.56, 36.38], [6.57, 4.93, 34.69], [4.93, 6.61, 33.0], [6.57, 4.92, 31.41], [4.93, 6.4, 29.79], [8.21, 6.57, 39.5], [0.01, 4.92, 38.05], [8.21, 6.56, 36.38], [0.01, 4.93, 34.69], [8.16, 6.61, 33.09], [0.01, 4.92, 31.69], [8.37, 6.39, 29.97], [1.64, 6.57, 39.5], [3.29, 4.92, 38.05], [1.65, 6.56, 36.38], [3.29, 4.93, 34.69], [1.7, 6.61, 33.09], [3.29, 4.92, 31.41], [1.48, 6.39, 29.97], [4.93, 3.28, 39.5], [6.57, 1.64, 38.05], [4.93, 3.28, 36.38], [6.57, 1.64, 34.69], [4.93, 3.24, 33.0], [6.59, 1.66, 31.18], [4.92, 3.45, 29.79], [8.21, 3.28, 39.5], [0.01, 1.64, 38.05], [8.21, 3.28, 36.38], [0.01, 1.64, 34.69], [8.16, 3.23, 33.09], [0.01, 1.64, 31.4], [8.37, 3.45, 29.97], [1.64, 3.28, 39.5], [3.29, 1.64, 38.05], [1.65, 3.28, 36.38], [3.29, 1.64, 34.69], [1.7, 3.23, 33.09], [3.27, 1.66, 31.18], [1.49, 3.44, 29.97]], "relaxed_positions_A": [[4.92, 4.92, 6.58], [2.46, 2.46, 7.0], [4.92, 4.92, 9.1], [2.46, 4.92, 9.14], [4.93, 2.46, 9.14], [2.46, 2.46, 11.37], [4.92, 4.92, 11.69], [2.46, 2.46, 14.44], [4.92, 4.92, 14.76], [2.46, 2.46, 17.0], [4.92, 2.46, 17.0], [2.46, 4.92, 17.0], [0.0, 0.0, 19.24], [2.46, 2.46, 19.56], [4.92, 4.92, 22.31], [2.46, 2.46, 22.63], [9.84, 9.84, 24.83], [2.45, 9.84, 24.84], [0.0, 2.49, 25.03], [2.57, 2.35, 26.88], [0.0, -0.0, 27.64], [4.92, 9.84, 6.58], [2.46, 7.38, 7.0], [4.92, 9.84, 9.1], [2.46, 9.84, 9.14], [4.93, 7.38, 9.14], [2.46, 7.38, 11.37], [4.92, 9.84, 11.69], [2.46, 7.38, 14.44], [4.92, 9.84, 14.76], [2.46, 7.38, 17.0], [4.92, 7.38, 17.0], [2.46, 9.84, 17.0], [0.0, 4.92, 19.24], [2.46, 7.38, 19.56], [4.92, 9.84, 22.31], [2.46, 7.38, 22.63], [9.84, 4.92, 24.66], [2.43, 4.92, 25.03], [0.0, 7.35, 25.03], [2.57, 7.49, 26.88], [9.85, 4.92, 28.92], [9.84, 4.92, 6.58], [7.39, 2.46, 7.0], [0.0, 4.92, 9.1], [7.38, 4.92, 9.14], [0.0, 2.46, 9.14], [7.38, 2.46, 11.37], [9.84, 4.92, 11.69], [7.38, 2.46, 14.44], [9.84, 4.92, 14.76], [7.38, 2.46, 17.0], [9.84, 2.46, 17.0], [7.38, 4.92, 17.0], [4.92, 0.0, 19.24], [7.38, 2.46, 19.56], [9.84, 4.92, 22.31], [7.38, 2.46, 22.63], [4.92, 9.84, 24.77], [7.4, -0.0, 24.84], [4.92, 2.47, 24.84], [7.27, 2.35, 26.88], [4.92, -0.0, 27.36], [9.84, 9.84, 6.58], [7.39, 7.38, 7.0], [0.0, 9.84, 9.1], [7.38, 9.84, 9.14], [0.0, 7.38, 9.14], [7.38, 7.38, 11.37], [9.84, 9.84, 11.69], [7.38, 7.38, 14.44], [9.84, 9.84, 14.76], [7.38, 7.38, 17.0], [9.84, 7.38, 17.0], [7.38, 9.84, 17.0], [4.92, 4.92, 19.24], [7.38, 7.38, 19.56], [9.84, 9.84, 22.31], [7.38, 7.38, 22.63], [4.92, 4.92, 24.83], [7.42, 4.92, 25.03], [4.92, 7.37, 24.84], [7.27, 7.49, 26.88], [4.92, 4.92, 27.64], [4.92, -0.0, 39.61], [6.56, 8.2, 38.15], [4.92, -0.0, 36.48], [6.57, 8.2, 34.8], [4.93, 9.84, 33.04], [6.55, 8.22, 31.39], [4.93, 9.84, 29.8], [8.2, -0.0, 39.61], [-0.0, 8.2, 38.15], [8.21, -0.0, 36.48], [0.0, 8.2, 34.8], [8.18, 9.84, 33.12], [0.0, 8.23, 31.5], [8.38, -0.0, 29.82], [1.64, -0.0, 39.61], [3.28, 8.2, 38.15], [1.64, -0.0, 36.48], [3.29, 8.2, 34.8], [1.67, 9.84, 33.12], [3.3, 8.22, 31.39], [1.48, -0.0, 29.82], [4.92, 6.56, 39.61], [6.56, 4.92, 38.15], [4.92, 6.56, 36.48], [6.57, 4.92, 34.8], [4.93, 6.59, 33.12], [6.54, 4.92, 31.5], [4.93, 6.39, 29.82], [8.2, 6.56, 39.61], [-0.0, 4.92, 38.15], [8.21, 6.56, 36.48], [0.0, 4.92, 34.8], [8.19, 6.58, 33.12], [0.0, 4.92, 31.6], [8.23, 6.54, 30.05], [1.64, 6.56, 39.61], [3.28, 4.92, 38.15], [1.64, 6.56, 36.48], [3.29, 4.92, 34.8], [1.66, 6.58, 33.12], [3.31, 4.92, 31.5], [1.62, 6.54, 30.05], [4.92, 3.28, 39.61], [6.56, 1.64, 38.15], [4.92, 3.28, 36.48], [6.57, 1.64, 34.8], [4.93, 3.26, 33.12], [6.55, 1.62, 31.39], [4.93, 3.45, 29.82], [8.2, 3.28, 39.61], [-0.0, 1.64, 38.15], [8.21, 3.28, 36.48], [0.0, 1.64, 34.8], [8.19, 3.27, 33.12], [0.0, 1.61, 31.5], [8.23, 3.3, 30.05], [1.64, 3.28, 39.61], [3.28, 1.64, 38.15], [1.64, 3.28, 36.48], [3.29, 1.64, 34.8], [1.66, 3.27, 33.12], [3.3, 1.62, 31.39], [1.62, 3.3, 30.05]], "largest_force_eV_per_A": 0.048}, "notes_on_the_results": {"warnings": ["The Fermi level has reached r²SCAN's own conduction band, whose carriers hold it back, so the barriers are less sure. The edges are read just behind the relaxed atoms.", "A negative barrier's size isn't reliable, since the edges were corrected after the charge had settled, and the k-mesh misses the band's extremum. It means that there is little or no barrier, and that the other is about the gap.", "The joined cell has rearranged, moving an atom of S in Ba₂HfS₄ by 1.5 Å, and another search could end elsewhere.", "The crystals have begun to react or mix, and the values include that. These atoms have lost at least half of their shortest bonds to their own crystal, and are bonded to the other: 1 S of Ba₂HfS₄ (from Hf to Ta)."]}, "run_times": ["structure search with the learned potential PET-MAD and D3 (147 atoms): 233 s on 16 vCPUs (AMD EPYC).", "r²SCAN+rVV10 potentials and edges of a bulk crystal in our DFT code (7 atoms): 10 s on 16 vCPUs (AMD EPYC).", "HSE06 band edges of a bulk crystal in our DFT code (7 atoms): 9 s on 16 vCPUs (AMD EPYC).", "r²SCAN+rVV10 relaxation of a slab in our DFT code, 3 runs (63 to 147 atoms): 47 to 2,385 s each on 16 vCPUs (Intel Xeon).", "r²SCAN+rVV10 single point of a slab in our DFT code (147 atoms): 283 s on 60 vCPUs (Intel Xeon).", "r²SCAN+rVV10 single point of a slab in our DFT code, 2 runs (63 to 84 atoms): 58 to 158 s each on 16 vCPUs (Intel Xeon)."]}